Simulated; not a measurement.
{"title": "Diffusion of He through ordered TiAlN₂, as an interstitial", "series": ["He in conducting nitrides, between the sites", "Light impurities in ordered TiAlN₂, between the sites"], "method": "Plane-wave PAW DFT in VASP 6.6.1, in a neutral periodic cell of the ideal crystal, of fixed size, with no spin–orbit coupling. The supercells have no spin, though PBEsol tested the guest's main structures for a moment. The learned potentials PET-MAD-S 1.6 and PET-OMAD-S 1.0 proposed structures and shaped the optimiser's steps, and give none of the values. r²SCAN relaxed them with quicker settings: a coarse 2×2×2 k-mesh, a smearing of 0.2 eV, a cutoff of 400 eV, and softer PAW datasets, some with fewer semicore shells. Those also gave the guest's force constants, by central differences with the host held still. Its final energies are single points at 500 eV, with the recommended or harder datasets, on a 5×5×5 mesh in the coarse mesh's density (Harris's energy), extrapolated from a smearing of 0.1 eV to none. For those each structure was given any symmetry that it had within 0.1 Å, and stretched to those datasets' lattice, which was relaxed at 800 eV. r²SCAN+rVV10, PBEsol and RPBE gave single points at those structures on the coarse mesh, stretched to each one's own lattice (for r²SCAN+rVV10 only to first order, by the pressure), and take r²SCAN's correction for the mesh and its force constants. Each relaxed its own gases and elements.", "search": "Between them the potentials found 11 forms and tried 53 paths. r²SCAN's runs on those that could matter numbered 6 for single points, 2 for relaxations and 2 for searches for saddles. Each new saddle that converged was followed down to its ends. Twenty random cases were searched again, harder and from another seed but with the same potentials. They gave no path that was over 0.02 eV (1%) lower. The guest may push out a host atom that stays near, but the crystal has no other defect. In a real film, grain boundaries are often much faster than the lattice.", "definitions": "A migration barrier is the highest saddle of the lowest path found on which the guest can travel without end in those directions, over its lowest form. Directions are on the conventional cell's three axes. The diffusivity is a lone interstitial's, from harmonic transition-state theory for each hop found, summed over the crystal's network of them. It counts only the guest's own vibrations, and leaves out the host's, tunnelling, recrossing, expansion, melting and changes of phase. The theory fails where a barrier is under a few kT, and an error of 0.1 eV is 0.75 decades at 400 °C. The activation energy and D₀ are those of the tangent to ln D against 1/kT. The permeability is the interstitials' steady flux times a film's thickness, with 1 bar of each named gas on one side and no guest on the other. It assumes a dilute solution, surfaces in equilibrium with the gases, and that no compound of the guest forms, so under a reactive gas it's only a coefficient, to be scaled down to the guest's real activity. A relaxation volume is the defect's swelling of the crystal at a fixed shape: the rise in the cell's pressure times its volume, over the bulk modulus for an even scaling of the perfect crystal. A free crystal's can differ much where the crystal is anisotropic or its atoms shift under pressure, and a small one even in sign. The strain energy is roughly what the even swelling would release, and hasn't been taken off.", "known_errors": "We found no sound measurement for this sort of guest and host, so these values are unchecked. In tests, a still finer mesh moved barriers by up to 0.04 eV (3%) in eight cases, harder datasets at 600 eV by up to 0.01 eV (1%) in six, and a self-consistent density by as much in five. The fine mesh's own correction can be 0.2 eV (about 10%), so the path that the coarse one chose may not be quite the lowest. The cell's size wasn't tested. Relaxation volumes come from the coarse mesh, and were up to 12% off for five interstitials, and probably about 20% for copper's vacancy, though one doubtful test gave 50%. A hop that seemed to lie well under the highest had only one single point, which can miss its top.", "host": {"name": "ordered TiAlN₂", "structure": "rock salt with its two metals in the γ-LiFeO₂ order, as a model of the random alloy", "space_group": "I4_1/amd (141)", "r²SCAN lattice constants, Å": [4.155, 4.155, 8.318], "r²SCAN bulk modulus, under a uniform stretch with no relaxation, GPa": 278, "supercell": "128 sites, about 12 Å or more from their images", "formation energy, eV per atom": {"r²SCAN": -1.56, "r²SCAN+rVV10": -1.63, "PBEsol": -1.52, "RPBE": -1.14}, "r²SCAN mean Bader charges, e": {"Ti": 1.82, "Al": 2.46, "N": -2.14}}, "traps": "In r²SCAN, the Al vacancy binds this guest by 3.98 eV. That vacancy isn't a plain one: when alone a host atom takes another element's site, and with the guest a host atom takes another element's site. In r²SCAN, the N vacancy binds this guest by 1.43 eV. In r²SCAN, the Ti vacancy binds this guest by 3.98 eV. That vacancy isn't a plain one: when alone a host atom takes another element's site, and with the guest a host atom takes another element's site. With vacancies in equilibrium, r²SCAN has at most about 10^-23 of the guests as interstitials at 400 °C. So a measured diffusivity would be that much lower, unless the guest moves faster with vacancies, which wasn't calculated. Such traps lower the effective diffusivity, but not the steady permeation by interstitials.", "values": {"migration barrier along [0 0 1], eV": {"static": {"r²SCAN": 0.26, "r²SCAN+rVV10": 0.27, "PBEsol": 0.31, "RPBE": 0.23}, "with zero-point energies": {"r²SCAN": 0.21, "r²SCAN+rVV10": 0.22, "PBEsol": 0.26, "RPBE": 0.19}}, "migration barrier in all three dimensions, eV": {"static": {"r²SCAN": 0.35, "r²SCAN+rVV10": 0.38, "PBEsol": 0.46, "RPBE": 0.31}, "with zero-point energies": {"r²SCAN": 0.32, "r²SCAN+rVV10": 0.35, "PBEsol": 0.43, "RPBE": 0.29}}, "agreement": "r²SCAN, r²SCAN+rVV10, PBEsol and RPBE put the lowest static barrier from 0.23 to 0.31 eV, a spread of 31% of r²SCAN's value.", "diffusivity in the fastest direction": {"direction, in r²SCAN at 400 °C": "along [0 0 1]", "log₁₀ D, with D in m²/s": {"100 °C": {"r²SCAN": -9.9, "r²SCAN+rVV10": -10.0, "PBEsol": -10.3, "RPBE": -9.5}, "400 °C": {"r²SCAN": -8.5, "r²SCAN+rVV10": -8.5, "PBEsol": -8.6, "RPBE": -8.3}, "800 °C": {"r²SCAN": -7.8, "r²SCAN+rVV10": -7.8, "PBEsol": -7.8, "RPBE": -7.7}}, "activation energy at 400 °C, eV": {"r²SCAN": 0.24, "r²SCAN+rVV10": 0.25, "PBEsol": 0.28, "RPBE": 0.21}, "log₁₀ D₀ at 400 °C, with D₀ in m²/s": {"r²SCAN": -6.7, "r²SCAN+rVV10": -6.7, "PBEsol": -6.5, "RPBE": -6.7}}, "diffusivity in the slowest direction": {"direction, in r²SCAN at 400 °C": "within the (0 0 1) plane", "log₁₀ D, with D in m²/s": {"100 °C": {"r²SCAN": -11.5, "r²SCAN+rVV10": -11.7, "PBEsol": -12.6, "RPBE": -10.9}, "400 °C": {"r²SCAN": -9.4, "r²SCAN+rVV10": -9.5, "PBEsol": -9.8, "RPBE": -9.1}, "800 °C": {"r²SCAN": -8.5, "r²SCAN+rVV10": -8.5, "PBEsol": -8.7, "RPBE": -8.3}}, "activation energy at 400 °C, eV": {"r²SCAN": 0.33, "r²SCAN+rVV10": 0.35, "PBEsol": 0.43, "RPBE": 0.28}, "log₁₀ D₀ at 400 °C, with D₀ in m²/s": {"r²SCAN": -6.9, "r²SCAN+rVV10": -6.9, "PBEsol": -6.6, "RPBE": -7.0}}, "log₁₀ of the permeability in the fastest direction, in atoms m⁻¹ s⁻¹": {"under He": {"100 °C": {"r²SCAN": -58.7, "r²SCAN+rVV10": -58.7, "PBEsol": -57.1, "RPBE": -58.1}, "400 °C": {"r²SCAN": -25.4, "r²SCAN+rVV10": -25.5, "PBEsol": -24.6, "RPBE": -25.1}, "800 °C": {"r²SCAN": -10.0, "r²SCAN+rVV10": -10.0, "PBEsol": -9.5, "RPBE": -9.8}}}}, "the lowest form, in r²SCAN": {"form": "The guest lies 1.71 Å from the nearest site, which is one of Ti.", "guest's nearest atoms' distances, Å": {"Ti": [1.81, 1.81], "N": [1.9, 1.9, 1.92, 1.92], "Al": [2.01, 2.01]}, "guest's Bader charge, e": -0.12, "guest's Bader volume, Å³": 3.0, "quanta of the guest's vibrations, meV": [105, 109, 118], "relaxation volume, Å³": 6.0, "strain energy of the fixed cell, eV": 0.03, "atoms around the guest (x y z from it, Å)": "Ti -0.91 -1.08 -1.13; Ti -0.91 1.08 1.13; N -0.94 1.10 -1.22; N -0.94 -1.10 1.22; N 1.26 -1.10 -0.95; N 1.26 1.10 0.95; Al 1.28 1.12 -1.07; Al 1.28 -1.12 1.07; N -2.95 -1.05 -0.94; N -2.95 1.05 0.94; Al -2.93 1.05 -1.05; Al -2.93 -1.05 1.05; Ti -0.88 3.13 -1.07; Ti -0.88 -3.13 1.07; N 1.22 1.04 -3.02; N 1.22 -1.04 3.02; Al -0.88 -1.06 3.14; Al -0.88 1.06 -3.14; N -0.87 -3.12 -1.14; N -0.87 3.12 1.14; N 1.22 3.13 -0.94; N 1.22 -3.13 0.94"}, "the highest saddle for travel along [0 0 1], in r²SCAN": {"on a hop in which": "the guest moves 1.23 Å", "form": "The guest lies 1.4 Å from the nearest site, which is one of Al.", "guest's nearest atoms' distances, Å": {"Al": [1.7, 2.19], "Ti": [1.83, 2.16], "N": [1.83, 1.85, 1.94]}, "guest's Bader charge, e": -0.13, "guest's Bader volume, Å³": 3.3, "quanta of the guest's vibrations across the path, meV": [105, 129], "relaxation volume, Å³": 7.2, "strain energy of the fixed cell, eV": 0.04, "atoms around the guest (x y z from it, Å)": "Al 1.13 1.12 -0.59; Ti -1.20 -1.24 -0.62; N 1.01 -1.45 -0.50; N -1.40 0.97 -0.72; N 0.95 0.94 1.40; Ti -1.22 0.92 1.53; Al 0.96 -1.27 1.51; N -1.14 -1.18 1.59; N 0.90 0.89 -2.49; Ti 0.91 -1.20 -2.61; Al -1.19 0.90 -2.64; N 0.92 3.01 -0.48; N -1.17 -1.20 -2.77; N 3.03 0.89 -0.68; Ti -1.21 2.95 -0.59; Ti 2.99 -1.24 -0.58; Al 0.92 2.98 1.51; Al -3.30 0.90 -0.60; Ti 3.01 0.89 1.52"}, "the highest saddle for travel in all three dimensions, in r²SCAN": {"on a hop in which": "the guest moves 1.35 Å", "form": "The guest lies 0.87 Å from the nearest site, which is one of Al. Site with no atom of its own within 0.7 Å: Al (0.9 Å from the guest). An atom of Al (1.4 Å from the guest) lies off the sites, or shares one.", "guest's nearest atoms' distances, Å": {"Al": [1.41], "N": [1.65]}, "guest's Bader charge, e": -0.11, "guest's Bader volume, Å³": 3.4, "quanta of the guest's vibrations across the path, meV": [57, 218], "relaxation volume, Å³": 8.1, "strain energy of the fixed cell, eV": 0.05, "atoms around the guest (x y z from it, Å)": "Al 0.00 -1.40 0.12; N 0.00 1.65 -0.04; N 0.00 -0.95 -1.88; N 0.00 -0.90 2.04; N -2.05 -0.90 0.17; N 2.05 -0.90 0.17; Al 0.00 1.33 -2.00; Ti -2.03 1.28 0.07; Ti 2.03 1.28 0.07; Ti 0.00 1.27 2.12; Ti -2.04 -0.87 -1.99; Ti 2.04 -0.87 -1.99; Al -2.05 -0.86 2.13; Al 2.05 -0.86 2.13; N 0.00 -3.17 -0.04; N 2.06 1.22 -2.10; N -2.06 1.22 -2.10; N -2.07 1.22 2.24; N 2.07 1.22 2.24; Al 0.00 3.47 0.07"}, "path": {"about": "These hops can be repeated without end, with any steps between forms that differ by under 0.35 Å, which are taken to have no barrier and aren't listed. Energies here are r²SCAN's with the quicker settings, which can be 0.1 eV or more off, over form A, which is the lowest. A form with no energy wasn't fully relaxed in DFT, and its shape may be a learned potential's.", "forms": {"A": {"energy, eV": 0.0, "form": "The guest lies 1.71 Å from the nearest site, which is one of Ti.", "guest's nearest atoms' distances, Å": {"Ti": [1.81, 1.81], "N": [1.9, 1.9, 1.92, 1.92], "Al": [2.01, 2.01]}}, "B": {"energy, eV": 0.01, "form": "The guest lies 0.95 Å from the nearest site, which is one of Al.", "guest's nearest atoms' distances, Å": {"Al": [1.48], "N": [1.83, 1.83]}}}, "hops": [{"from": "A", "to": "B", "in which": "the guest moves 1.23 Å", "top, eV": 0.25}, {"from": "B", "to": "A", "in which": "the guest moves 1.23 Å", "top, eV": 0.25}]}, "run_times": ["a perfect crystal, relaxed in r²SCAN in VASP, 4 runs (1 to 8 atoms): 50 to 2,509 s each on 32 vCPUs (AMD EPYC).", "a perfect crystal, relaxed in PBEsol in VASP, 3 runs (1 to 8 atoms): 27 to 818 s each on 32 vCPUs (AMD EPYC).", "a perfect crystal, relaxed in RPBE in VASP, 3 runs (1 to 8 atoms): 27 to 925 s each on 32 vCPUs (AMD EPYC).", "a perfect crystal, relaxed in r²SCAN+rVV10 in VASP, 3 runs (1 to 8 atoms): 52 to 1,733 s each on 32 vCPUs (AMD EPYC).", "a reference gas, relaxed in r²SCAN in VASP, with its vibrations, 2 runs (1 to 2 atoms): 48 to 351 s each on 16 vCPUs (AMD EPYC).", "a reference gas, relaxed in PBEsol in VASP, with its vibrations, 2 runs (1 to 2 atoms): 33 to 131 s each on 16 vCPUs (AMD EPYC).", "a reference gas, relaxed in RPBE in VASP, with its vibrations, 2 runs (1 to 2 atoms): 43 to 185 s each on 16 vCPUs (AMD EPYC).", "a reference gas, relaxed in r²SCAN+rVV10 in VASP, with its vibrations, 2 runs (1 to 2 atoms): 65 to 1,448 s each on 16 vCPUs (AMD EPYC).", "single points in r²SCAN and r²SCAN+rVV10 in VASP, with Bader charges by critic2, and r²SCAN's levels on the fine mesh, 5 runs (128 to 129 atoms): 3,148 to 5,718 s each on 32 vCPUs (AMD EPYC).", "a PBEsol single point in VASP, on the coarse mesh, 5 runs (128 to 129 atoms): 981 to 1,342 s each on 16 vCPUs (AMD EPYC, Intel Xeon).", "a RPBE single point in VASP, on the coarse mesh, 5 runs (128 to 129 atoms): 903 to 1,480 s each on 16 vCPUs (AMD EPYC, Intel Xeon).", "a search for forms and paths with the learned potential PET-MAD-S 1.6, which only proposes structures (129 atoms): 566 s on 8 vCPUs (AMD EPYC).", "a search for forms and paths with the learned potential PET-OMAD-S 1.0, which only proposes structures (129 atoms): 392 s on 8 vCPUs (AMD EPYC).", "the choice of the next runs, with any further paths from the learned potential PET-MAD-S 1.6, 4 runs: 1 to 173 s each on 4 vCPUs (AMD EPYC, Intel Xeon).", "a r²SCAN single point in VASP, to screen a proposed structure, 6 runs (129 atoms): 641 to 1,267 s each on 16 vCPUs (AMD EPYC, Intel Xeon).", "a r²SCAN relaxation in VASP, with the guest's force constants, 2 runs (129 atoms): 2,001 to 2,631 s each on 32 vCPUs (AMD EPYC).", "a r²SCAN search for a saddle in VASP, with the guest's force constants and a descent to its ends, 2 runs (129 atoms): 5,931 to 5,993 s each on 32 vCPUs (AMD EPYC).", "PBEsol single points in VASP, with and without spin, 2 runs (129 atoms): 1,966 to 2,162 s each on 16 vCPUs (AMD EPYC)."]}